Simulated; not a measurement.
{"material": "amorphous Si₇₉Mg₂₁ oxynitride with 8% N", "family": "silicate, aluminate and oxynitride glasses", "design": {"Al": 0, "Mg": 21, "Sr": 0, "La": 0, "Y": 0, "Sc": 0, "Ta": 0, "Ti": 0, "nitrogen": 8}, "nominal_atomic_percent": {"Si": 29.03, "Mg": 7.72, "O": 58.19, "N": 5.06}, "method": "One small cell of this glass, which a learned potential quenched from the melt. r²SCAN in the DFT code relaxed the atoms without spin, in a cell whose volume the potential had set, and HSE06 was run on the result. A gap lies between a cell's highest filled and lowest empty levels at Γ, so tail and defect states count. The formation energy is from the elements' crystals and O₂ and N₂ molecules, with no correction. The quench is many orders of magnitude faster than any real melt's, and the glass has no hydrogen or pores, so a deposited film may be denser or lighter. This composition may crystallise, unmix or lose nitrogen when it is really melted.", "check_against_measurements": "None of these values has been checked against measurements.", "atoms_in_the_cell": {"Mg": 6, "N": 4, "O": 46, "Si": 23}, "shows_crystalline_order": false, "formation_energy_ev_per_atom": -2.721, "r2scan_gap_ev": 3.81, "hse06_gap_ev": 4.785, "relaxation": {"converged": true, "steps": 5, "energy_change_ev": -0.116, "largest_force_left_ev_per_angstrom": 0.059}, "structure_from_the_learned_potential": {"cubic_cell_side_angstrom": 10.276, "positions_angstrom": {"Mg": [[6.003, 10.061, 8.768], [9.858, 3.008, 6.363], [6.98, 7.551, 4.363], [4.294, 8.549, 6.466], [7.287, 7.459, 7.727], [4.914, 3.089, 6.77]], "N": [[4.926, 6.935, 4.715], [2.659, 9.53, 5.694], [7.06, 6.167, 6.018], [10.057, 9.632, 5.999]], "O": [[6.163, 1.799, 7.684], [3.157, 6.444, 8.768], [5.314, 5.708, 2.247], [6.842, 1.706, 3.64], [5.501, 5.78, 9.819], [2.013, 3.939, 10.053], [7.905, 2.355, 9.553], [1.383, 7.662, 7.191], [0.361, 10.096, 0.737], [1.753, 8.413, 9.642], [8.647, 2.273, 1.798], [2.047, 10.002, 2.628], [5.351, 7.615, 7.9], [3.381, 1.69, 6.655], [4.827, 5.171, 7.26], [4.516, 0.441, 2.095], [2.795, 6.25, 3.058], [7.959, 3.676, 7.118], [8.823, 1.354, 7.283], [7.559, 9.359, 7.625], [7.106, 4.246, 0.93], [0.804, 7.757, 2.076], [4.202, 9.965, 8.051], [5.322, 4.059, 5.146], [0.442, 3.627, 7.921], [6.384, 9.317, 3.036], [4.496, 3.718, 0.781], [8.354, 3.987, 3.683], [9.317, 1.692, 4.475], [2.604, 2.037, 1.413], [8.462, 6.693, 3.621], [8.598, 6.127, 8.097], [1.743, 0.616, 8.718], [1.075, 7.592, 4.652], [7.718, 9.903, 4.947], [5.097, 0.202, 5.135], [3.098, 1.554, 4.035], [9.492, 4.996, 5.656], [9.749, 9.754, 3.188], [9.686, 4.066, 0.121], [9.837, 9.536, 8.687], [4.377, 8.075, 2.153], [0.394, 5.381, 3.355], [5.964, 9.407, 0.307], [0.709, 5.995, 9.231], [3.753, 2.134, 9.192]], "Si": [[4.71, 6.261, 8.497], [3.463, 0.645, 5.329], [1.274, 6.75, 3.277], [5.504, 5.559, 5.652], [8.284, 5.293, 6.785], [0.892, 9.763, 9.532], [1.253, 8.647, 5.88], [9.183, 5.352, 4.029], [4.344, 6.731, 3.103], [8.283, 2.433, 3.358], [5.313, 9.328, 1.736], [9.038, 9.974, 7.381], [8.357, 3.285, 0.538], [5.612, 4.87, 0.903], [7.64, 2.309, 7.973], [3.191, 2.969, 0.219], [9.299, 0.01, 4.623], [0.658, 9.364, 2.148], [3.242, 0.953, 8.181], [1.703, 7.107, 8.685], [0.614, 4.367, 9.315], [6.412, 0.239, 4.159], [3.052, 0.963, 2.508]]}}, "structure_relaxed_by_dft": {"cubic_cell_side_angstrom": 10.276, "positions_angstrom": {"Mg": [[5.988, 10.015, 8.769], [9.854, 3.03, 6.382], [6.965, 7.504, 4.359], [4.289, 8.499, 6.48], [7.333, 7.437, 7.763], [4.929, 3.092, 6.774]], "N": [[4.913, 6.905, 4.723], [2.685, 9.521, 5.674], [7.061, 6.159, 6.026], [10.054, 9.646, 5.983]], "O": [[6.166, 1.78, 7.699], [3.183, 6.485, 8.715], [5.3, 5.702, 2.256], [6.843, 1.73, 3.616], [5.494, 5.769, 9.82], [2.013, 3.943, 10.057], [7.904, 2.374, 9.55], [1.39, 7.696, 7.183], [0.379, 10.099, 0.734], [1.746, 8.404, 9.644], [8.652, 2.301, 1.788], [2.04, 9.996, 2.661], [5.397, 7.618, 7.912], [3.371, 1.698, 6.658], [4.841, 5.16, 7.258], [4.506, 0.436, 2.115], [2.78, 6.238, 3.056], [7.941, 3.664, 7.104], [8.834, 1.358, 7.296], [7.57, 9.354, 7.625], [7.097, 4.256, 0.934], [0.798, 7.753, 2.08], [4.191, 9.958, 8.055], [5.353, 4.027, 5.142], [0.45, 3.582, 7.95], [6.382, 9.331, 3.034], [4.489, 3.703, 0.79], [8.336, 4.028, 3.67], [9.317, 1.715, 4.456], [2.581, 2.016, 1.405], [8.5, 6.725, 3.654], [8.611, 6.074, 8.113], [1.739, 0.605, 8.709], [1.072, 7.601, 4.641], [7.711, 9.94, 4.937], [5.101, 0.246, 5.12], [3.09, 1.574, 4.044], [9.499, 4.992, 5.669], [9.745, 9.76, 3.18], [9.681, 4.097, 0.123], [9.832, 9.522, 8.682], [4.369, 8.075, 2.184], [0.398, 5.371, 3.365], [5.936, 9.391, 0.312], [0.732, 5.985, 9.189], [3.738, 2.121, 9.199]], "Si": [[4.737, 6.258, 8.483], [3.464, 0.655, 5.328], [1.266, 6.741, 3.276], [5.527, 5.527, 5.646], [8.278, 5.287, 6.791], [0.892, 9.756, 9.524], [1.266, 8.652, 5.861], [9.192, 5.376, 4.047], [4.323, 6.722, 3.113], [8.274, 2.475, 3.346], [5.3, 9.323, 1.742], [9.039, 9.984, 7.379], [8.352, 3.309, 0.527], [5.597, 4.87, 0.905], [7.634, 2.315, 7.969], [3.179, 2.962, 0.225], [9.287, 0.026, 4.608], [0.659, 9.357, 2.143], [3.238, 0.948, 8.185], [1.711, 7.114, 8.667], [0.611, 4.367, 9.316], [6.406, 0.267, 4.135], [3.044, 0.967, 2.525]]}}, "run_times": ["a learned potential's quench at 7 K/ps in LAMMPS, 4 melts to a run, 4 runs (400 atoms): 4,902 to 4,973 s each on 4 vCPUs (AMD EPYC).", "a learned potential's quench of 6 small cells in LAMMPS (79 atoms): 225 s on 4 vCPUs (AMD EPYC).", "r²SCAN relaxation, 6 runs (79 atoms): 14 to 69 s each on 16 vCPUs (AMD EPYC, Intel Xeon).", "r²SCAN single point, 6 runs (79 atoms): 6 to 14 s each on 16 vCPUs (AMD EPYC, Intel Xeon).", "HSE06 single point, 6 runs (79 atoms): 14 to 55 s each on 16 vCPUs (AMD EPYC, Intel Xeon)."]}